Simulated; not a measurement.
{"material": "perovskite BaZrO₃ with 2 Sn for Zr in 8 formula units, with its cations in a quasi-random order, stress-free", "wanted": "its energy against competing phases", "series": ["perovskite BaMO₃ with 2 Sn for M in 8 formula units, with its cations in a quasi-random order, stress-free: M changes", "perovskite BaZrO₃ with 2 M for Zr in 8 formula units, with its cations in a quasi-random order, stress-free: M changes", "perovskite AZrO₃ with 2 Sn for Zr in 8 formula units, with its cations in a quasi-random order, stress-free: A changes", "perovskite BaZrO₃ with n times 1 Sn for Zr, with its cations in a quasi-random order, stress-free: the share changes"], "method": "Plane-wave PAW DFT in VASP 6.6.1 (a patched build, r10), at 0 K and without spin, in a neutral periodic cell, Ba₈Zr₆Sn₂O₂₄. It has a cutoff of 600 eV, mostly the GW potentials, a correction for Pulay stress, and 8 k-points, moved a quarter of a step off Γ. Its cations' order is the one in that cell whose pair correlations are nearest to a random alloy's. The learned potential PET-MAD searched for distortions from 34 shaken starts, and PBEsol relaxed its lowest minimum. As the cell repeats, its added Sn atoms form endless rows of sites under 4 Å apart. Each functional relaxed the atoms and the lattice itself, and went on downhill wherever a vibration at Γ was unstable, alone or with a strain, whose stiffness was taken from the learned potential. So only distortions with this cell's period were tried. Each other phase has its own search and relaxations, in a cell and on a k-mesh of its own. HSE06's energies are for the r²SCAN+rVV10 structures, as PBEsol's on a fine k-mesh plus the hybrid's change from it on a coarse one.", "definitions": "A formula unit is that of the undoped host, BaZrO₃, with its share of any added or missing atoms. Energies have no zero-point or thermal part, and no surfaces. A cell's framework is the bonds of the cations on Zr's sites, up to 1.3 times each one's mean length. The cell counts as its phase while it keeps most of the ideal framework's bonds, gains few others, and keeps roughly its shape, so it may be tilted, distorted, or rebuilt around a dopant. Coordinations are Hoppe's effective ones. Other compounds of these elements, which weren't tried, may lie lower.", "known_errors": ["These energies have no check against measurements for such oxides.", "In four cases, finer k-meshes moved these energies by up to 1.5 meV per formula unit (6% of that difference), and HSE06's by up to 4 meV (1% of that one).", "A doped cell is one arrangement, and not an average over them. So the arrangement, and the cell's shape, can decide the sign of a change, and of a trend with the share.", "The learned potential slightly favours polar forms. Of the first 135 cells that were searched again from another seed, two ended lower, by 1 and 4 meV per formula unit. "], "a_formula_unit_could_split_into": {"perovskite BaZrO₃": 0.75, "perovskite BaSnO₃": 0.25}, "its energy over the compounds into which it could split, in meV per formula unit": {"r²SCAN+rVV10": -41.8, "PBEsol": -48.8, "LDA": -49.3, "HSE06": -38.8, "methods_agree_on_the_sign": "yes"}, "each_phase_in_r²SCAN+rVV10": {"perovskite": {"space_group": "P4/mmm", "a_b_c_A": [4.172, 4.172, 4.185], "volume_per_formula_unit_A3": 72.84, "mean_bond_A_and_coordination": {"Ba": [2.953, 12.0], "Sn": [2.075, 6.0], "Zr": [2.092, 6.0]}, "framework's_bonds": {"ideal": 48, "lost": 0, "new": 0}, "largest_shift_from_an_ideal_site_A": 0.02, "HSE06_gap_eV": 4.91}, "perovskite BaZrO₃": {"space_group": "I4/mcm", "a_b_c_A": [4.192, 4.197, 4.192], "volume_per_formula_unit_A3": 73.77, "mean_bond_A_and_coordination": {"Ba": [2.96, 11.9], "Zr": [2.098, 6.0]}, "framework's_bonds": {"ideal": 24, "lost": 0, "new": 0}, "largest_shift_from_an_ideal_site_A": 0.1, "HSE06_gap_eV": 4.75}, "perovskite BaSnO₃": {"space_group": "Pm-3m", "a_b_c_A": [4.121, 4.121, 4.121], "volume_per_formula_unit_A3": 69.98, "mean_bond_A_and_coordination": {"Ba": [2.914, 12.0], "Sn": [2.06, 6.0]}, "framework's_bonds": {"ideal": 24, "lost": 0, "new": 0}, "largest_shift_from_an_ideal_site_A": 0.0, "HSE06_gap_eV": 2.63}}, "run_times": ["a search with the learned potential PET-MAD, 3 runs (20 to 40 atoms): 70 to 115 s each on 16 vCPUs (AMD EPYC, Intel Xeon).", "PBEsol relaxation in VASP, 2 runs (40 atoms): 385 to 858 s each on 32 vCPUs (AMD EPYC, Intel Xeon).", "PBEsol forces on displaced atoms in VASP, 3 runs (40 atoms): 1,919 to 2,354 s each on 32 vCPUs (AMD EPYC).", "r²SCAN+rVV10 relaxation in VASP, 3 runs (40 atoms): 2,062 to 2,442 s each on 32 vCPUs (AMD EPYC).", "PBEsol permittivity and Born charges by perturbation theory in VASP, 2 runs (40 atoms): 2,376 to 6,339 s each on 32 vCPUs (AMD EPYC, Intel Xeon).", "r²SCAN+rVV10 forces on displaced atoms in VASP, 2 runs (40 atoms): 1,350 to 1,371 s each on 32 vCPUs (AMD EPYC, Intel Xeon).", "r²SCAN+rVV10 relaxation under constant forces in VASP (40 atoms): 1,223 s on 32 vCPUs (AMD EPYC).", "r²SCAN+rVV10 levels on a fine mesh in VASP (40 atoms): 1,272 s on 32 vCPUs (AMD EPYC).", "PBEsol relaxation under constant forces in VASP (40 atoms): 344 s on 32 vCPUs (Intel Xeon).", "PBEsol levels on a fine mesh in VASP, 2 runs (40 atoms): 424 to 880 s each on 32 vCPUs (AMD EPYC, Intel Xeon).", "LDA relaxation in VASP (40 atoms): 376 s on 32 vCPUs (Intel Xeon).", "LDA forces on displaced atoms in VASP, 2 runs (40 atoms): 189 to 1,320 s each on 32 vCPUs (AMD EPYC, Intel Xeon).", "LDA permittivity and Born charges by perturbation theory in VASP (40 atoms): 2,255 s on 32 vCPUs (Intel Xeon).", "LDA relaxation under constant forces in VASP (40 atoms): 347 s on 32 vCPUs (AMD EPYC).", "LDA levels on a fine mesh in VASP (40 atoms): 402 s on 32 vCPUs (Intel Xeon).", "HSE06 single point in VASP, 3 runs (20 to 40 atoms): 317 to 987 s each on 32 vCPUs (AMD EPYC).", "dielectric-dependent hybrid single point in VASP (40 atoms): 1,135 s on 32 vCPUs (AMD EPYC).", "PBEsol relaxation in VASP, 7 runs (20 atoms): 140 to 1,376 s each on 16 vCPUs (AMD EPYC, Intel Xeon).", "PBEsol forces on displaced atoms in VASP, 3 runs (20 atoms): 578 to 1,087 s each on 16 vCPUs (AMD EPYC).", "r²SCAN+rVV10 relaxation in VASP, 3 runs (20 atoms): 866 to 1,662 s each on 16 vCPUs (AMD EPYC, Intel Xeon).", "PBEsol permittivity and Born charges by perturbation theory in VASP, 2 runs (20 atoms): 784 to 1,086 s each on 16 vCPUs (AMD EPYC).", "r²SCAN+rVV10 forces on displaced atoms in VASP, 4 runs (20 atoms): 717 to 1,218 s each on 16 vCPUs (AMD EPYC).", "LDA relaxation in VASP, 2 runs (20 atoms): 296 to 349 s each on 16 vCPUs (AMD EPYC).", "LDA forces on displaced atoms in VASP, 2 runs (20 atoms): 438 to 508 s each on 16 vCPUs (AMD EPYC).", "PBEsol levels on a fine mesh in VASP, 2 runs (20 atoms): 127 to 147 s each on 16 vCPUs (Intel Xeon)."]}